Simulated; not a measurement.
{"material": "R-3m RbLuS₂(0001) on Fm-3m CeO₂(111)", "family": "junctions of semiconductors and insulators", "design": {"substrate": "CeO2", "film": "RbLuS2", "fit": 1}, "method": "One abrupt interface between two stoichiometric slabs in vacuum, at 0 K, with the film strained to the substrate. Indices are on the axes of each space group's standard setting. Each crystal was relaxed beforehand in r²SCAN+rVV10 in VASP. The learned potential PET-MAD ranked its faces and endings, and with D3 chose the arrangement, and but for magnetic metals and some other magnets set the film's thinning and inner displacements and each slab's far face, which DFT holds as they are. r²SCAN+rVV10 in our DFT code (PAW, 480 eV, dipole correction) relaxed up to 6 Å on each side of the interface, and the same atoms of each slab alone, for up to three pairs of endings. The values are those of the pair with the highest work of separation less the cost of its two cuts, which is the potential's less what the bare slabs gain in DFT. Band edges are those of the unstrained bulk crystals in HSE06, plus any spin–orbit shift from r²SCAN in VASP, lined up by the atoms' potentials in each slab's middle, and followed to the interface along any field there.", "check_against_measurements": {"summary": "The valence offsets were compared with published measurements on 103 pairs, whatever face was measured, and the conduction offsets on 40, many of them derived from measured gaps. They were 0.91 and 0.93 eV off (root mean square). Half of the valence offsets were within 0.38 eV, but 19 missed by over 1 eV, and the worst by 3.9 eV. Sorted afterwards, those with a face that is said to be made neutral by a partly filled plane, or with a warning of a field, did no better than predicting no change, and those with a gap of over 6 eV were about 1.2 eV off. The work and the dipole are unchecked. About a fifth of the library was added after this comparison: most of its magnets, ordered alloys and semimetals, every crystal of over 24 atoms, and those with Pr, Nd or a noble gas.", "properties": {"valence offset": {"bar": "missed, with a mean error in a change of 0.92 eV, against a bar of 0.35 and 1.76 for predicting no change", "least_change_taken_as_resolved": "0.95 eV"}, "conduction offset": {"bar": "missed, with a mean error in a change of 0.70 eV, against a bar of 0.35 and 1.42 for predicting no change", "least_change_taken_as_resolved": "0.95 eV"}}}, "known_limit": "Where our DFT code holds a lanthanide's 4f shell in the core, it uses pslibrary's PAW files with an added f projector. That projector was set by agreement with VASP, so a repeat in VASP isn't wholly independent.", "warnings": ["The 4f electrons of Lu are held in the core, as for a trivalent atom, by pslibrary's PAW files with an added f projector that was set by agreement with VASP.", "Nothing tests how far the two crystals would react in time, or whether this interface could be grown. Other faces, endings or oxygen contents can give very different values."], "caution": "Some of these results are doubtful; see the notes after them.", "substrate": {"formula": "CeO2", "space_group": "Fm-3m", "lattice_lengths_A": [5.422, 5.422, 5.422], "face": "(111)", "cells_in_the_ending": 1, "outer_planes_before_relaxing": "O, Ce at 0.8 Å, O at 1.6 Å", "on_the_relaxed_bare_face": "each element's outermost atom lies at a depth of 0.0 Å for O and 0.8 Å for Ce", "hse06_gap_eV": 3.48, "r2scan_rvv10_gap_without_spin_orbit_coupling_eV": 2.23, "spin_orbit_coupling_included": true, "bare_ionisation_energy_eV": 7.21, "bare_electron_affinity_eV": 3.73}, "film": {"formula": "RbLuS2", "space_group": "R-3m", "lattice_lengths_A": [3.949, 3.949, 22.801], "face": "(0001)", "cells_in_the_ending": 2, "outer_planes_before_relaxing": "Rb, S₂ at 2.4 Å", "on_the_relaxed_bare_face": "each element's outermost atom lies at a depth of 0.0 Å for Rb, 2.0 Å for S and 3.5 Å for Lu", "note": "The lattice lengths are the unstrained crystal's, and the bare levels the strained film's.", "hse06_gap_eV": 3.23, "r2scan_rvv10_gap_without_spin_orbit_coupling_eV": 2.69, "spin_orbit_coupling_included": true, "bare_ionisation_energy_eV": 1.61, "bare_electron_affinity_eV": -1.62}, "fit": "2 cells of RbLuS₂(0001) on 2 of CeO₂(111), with [11-20] along [10-1], in 25.5 Å² and 60 atoms; the film is strained by −2.9% and −2.9% in the plane and +2.1% along its normal", "values": {"valence_offset_eV": 2.39, "conduction_offset_eV": 2.15, "work_of_separation_J_per_m2": 0.45, "shortest_distance_across_A": 3.23, "interface_dipole_eV": -3.21, "alignment": "staggered (type II), with the lower conduction edge in CeO₂ and the higher valence edge in RbLuS₂"}, "standard_errors": {}, "definitions": {"valence_offset_eV": "The film's valence edge less the substrate's.", "conduction_offset_eV": "The film's conduction edge less the substrate's.", "work_of_separation_J_per_m2": "The energy to part the interface into two relaxed slabs, with the film still strained.", "shortest_distance_across_A": "The shortest distance between an atom of the substrate and one of the film.", "interface_dipole_eV": "How far joining raises the film's levels against the substrate's, from where a common vacuum level puts them."}, "search": ["the learned potential PET-MAD, with D3's dispersion, relaxed 32 placings, and has a work of separation of 0.73 J/m² for this one", "CeO₂ ends, before relaxing and in one cell of its face, in O, Ce at 0.8 Å, O at 1.6 Å", "RbLuS₂(0001) is made neutral by a partly filled outer plane, and ends, before relaxing and in 2 cells of its face, in Rb, S₂ at 2.4 Å"], "other_endings": [], "bonding": "shortest distance across 3.23 Å (Rb–O, the film's atom first); contacts within 1.17 times their covalent radii and 0.7 Å of both atoms' shortest: Rb–O 11.8 per nm² at 3.23–3.25 Å", "structure": {"cell_A": [[3.834, 0.0, 0.0], [0.0, 6.641, 0.0], [0.0, 0.0, 56.0]], "symbols": "O Ce O O Ce O O Ce O O Ce O O Ce O O Ce O O Ce O O Ce O O Ce O O Ce O O Ce O O Ce O Rb S S Lu Lu S S Rb Rb S S Lu Lu S S Rb Rb S S Lu Lu S S Rb", "substrate_atoms": 36, "positions_from_the_learned_potential_A": [[0.0, 0.0, 6.84], [1.92, 1.11, 7.59], [0.0, 2.21, 8.39], [1.92, 1.11, 9.91], [3.83, 2.22, 10.71], [0.0, 6.64, 11.48], [0.0, 2.21, 13.05], [0.0, 0.0, 13.83], [1.92, 1.11, 14.61], [0.0, 0.0, 16.18], [1.92, 1.11, 16.96], [0.0, 2.21, 17.74], [1.92, 1.11, 19.32], [0.0, 2.21, 20.07], [0.0, 6.62, 20.89], [0.0, 2.17, 22.42], [0.0, 6.64, 23.2], [1.91, 1.18, 24.12], [1.92, 3.32, 6.84], [0.0, 4.43, 7.59], [1.92, 5.54, 8.39], [0.0, 4.43, 9.91], [1.92, 5.54, 10.71], [1.92, 3.32, 11.48], [1.92, 5.53, 13.05], [1.92, 3.32, 13.83], [0.0, 4.43, 14.61], [1.92, 3.32, 16.18], [0.0, 4.43, 16.96], [1.92, 5.53, 17.74], [0.0, 4.42, 19.31], [1.92, 5.54, 20.06], [1.92, 3.34, 20.91], [1.92, 5.58, 22.46], [1.91, 3.32, 23.18], [3.83, 4.36, 24.04], [3.83, 2.25, 49.16], [3.83, 4.46, 47.06], [1.91, 1.12, 47.06], [3.83, 0.01, 45.57], [1.91, 3.36, 45.57], [3.83, 2.23, 44.07], [1.91, 5.56, 44.06], [1.91, 1.13, 41.73], [3.83, 4.45, 41.73], [1.91, 3.34, 39.34], [3.83, 0.02, 39.34], [1.91, 5.56, 37.85], [3.83, 2.24, 37.85], [1.91, 1.13, 36.37], [3.83, 4.45, 36.37], [3.83, 0.02, 33.97], [1.91, 3.34, 33.97], [3.83, 2.24, 31.7], [1.91, 5.55, 31.71], [3.83, 4.46, 30.16], [1.91, 1.12, 30.16], [3.83, 0.02, 28.72], [1.91, 3.35, 28.73], [3.83, 2.25, 26.45]], "relaxed_positions_A": [[0.0, 0.0, 6.84], [1.92, 1.11, 7.59], [0.0, 2.21, 8.39], [1.92, 1.11, 9.91], [3.83, 2.22, 10.71], [0.0, 6.64, 11.48], [0.0, 2.21, 13.05], [0.0, 0.0, 13.83], [1.92, 1.11, 14.61], [0.0, 0.0, 16.18], [1.92, 1.11, 16.96], [0.0, 2.21, 17.74], [1.92, 1.11, 19.32], [-0.0, 2.21, 20.08], [0.0, 6.62, 20.9], [-0.0, 2.18, 22.42], [-0.0, 6.64, 23.21], [1.92, 1.18, 24.11], [1.92, 3.32, 6.84], [0.0, 4.43, 7.59], [1.92, 5.54, 8.39], [0.0, 4.43, 9.91], [1.92, 5.54, 10.71], [1.92, 3.32, 11.48], [1.92, 5.53, 13.05], [1.92, 3.32, 13.83], [0.0, 4.43, 14.61], [1.92, 3.32, 16.18], [0.0, 4.43, 16.96], [1.92, 5.53, 17.74], [-0.0, 4.42, 19.31], [1.92, 5.54, 20.09], [1.92, 3.34, 20.9], [1.92, 5.57, 22.46], [1.92, 3.32, 23.17], [3.83, 4.37, 24.01], [3.83, 2.26, 49.24], [3.83, 4.47, 47.14], [1.91, 1.12, 47.14], [3.83, 0.02, 45.65], [1.91, 3.37, 45.65], [3.83, 2.24, 44.15], [1.91, 5.57, 44.14], [1.91, 1.14, 41.81], [3.83, 4.46, 41.81], [1.91, 3.35, 39.42], [3.83, 0.03, 39.42], [1.91, 5.56, 37.93], [3.83, 2.24, 37.93], [1.91, 1.14, 36.45], [3.83, 4.46, 36.45], [3.83, 0.03, 34.05], [1.91, 3.35, 34.05], [3.83, 2.25, 31.68], [1.91, 5.56, 31.69], [3.83, 4.47, 30.17], [1.91, 1.12, 30.17], [3.83, 0.03, 28.72], [1.91, 3.36, 28.73], [3.83, 2.26, 26.47]], "largest_force_eV_per_A": 0.01}, "notes_on_the_results": {"warnings": ["In the slab of RbLuS₂, the elements' potentials have shifted from the bulk's by amounts that differ by 0.44 eV, and their mean places its edges.", "Alone, the slab of RbLuS₂ has states deep in its gap, as a face that isn't fully reconstructed does. Its bare levels, the dipole and the work may therefore be far from a real surface's, and so may the line-up where the crystals hardly bond."]}, "run_times": ["structure search with the learned potential PET-MAD and D3 (60 atoms): 118 s on 16 vCPUs (AMD EPYC).", "r²SCAN+rVV10 potentials and edges of a bulk crystal in our DFT code, 2 runs (3 to 4 atoms): 9 to 14 s each on 16 vCPUs (AMD EPYC).", "HSE06 band edges of a bulk crystal in our DFT code, 2 runs (3 to 4 atoms): 22 to 74 s each on 16 vCPUs (AMD EPYC).", "r²SCAN+rVV10 relaxation of a slab in our DFT code, 3 runs (24 to 60 atoms): 64 to 1,618 s each on 16 vCPUs (AMD EPYC).", "r²SCAN+rVV10 single point of a slab in our DFT code, 3 runs (24 to 60 atoms): 45 to 2,455 s each on 16 vCPUs (AMD EPYC, Intel Xeon)."]}